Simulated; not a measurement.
{"material": "F-43m CdS(110) on Amm2 BaTiO₃(010)", "family": "junctions of semiconductors and insulators", "design": {"substrate": "BaTiO3 Amm2", "film": "CdS F-43m", "fit": 1}, "method": "One abrupt interface between two stoichiometric slabs in vacuum, at 0 K, with the film strained to the substrate. Indices are on the axes of each space group's standard setting. Each crystal was relaxed beforehand in r²SCAN+rVV10 in VASP. The learned potential PET-MAD ranked its faces and endings, and with D3 chose the arrangement, and but for magnetic metals and some other magnets set the film's thinning and inner displacements and each slab's far face, which DFT holds as they are. r²SCAN+rVV10 in our DFT code (PAW, 480 eV, dipole correction) relaxed up to 6 Å on each side of the interface, and the same atoms of each slab alone, for up to three pairs of endings. The values are those of the pair with the highest work of separation less the cost of its two cuts, which is the potential's less what the bare slabs gain in DFT. Band edges are those of the unstrained bulk crystals in HSE06, plus any spin–orbit shift from r²SCAN in VASP, lined up by the atoms' potentials in each slab's middle, and followed to the interface along any field there.", "check_against_measurements": {"summary": "The valence offsets were compared with published measurements on 103 pairs, whatever face was measured, and the conduction offsets on 40, many of them derived from measured gaps. They were 0.91 and 0.93 eV off (root mean square). Half of the valence offsets were within 0.38 eV, but 19 missed by over 1 eV, and the worst by 3.9 eV. Sorted afterwards, those with a face that is said to be made neutral by a partly filled plane, or with a warning of a field, did no better than predicting no change, and those with a gap of over 6 eV were about 1.2 eV off. The work and the dipole are unchecked. About a fifth of the library was added after this comparison: most of its magnets, ordered alloys and semimetals, every crystal of over 24 atoms, and those with Pr, Nd or a noble gas.", "properties": {"valence offset": {"bar": "missed, with a mean error in a change of 0.92 eV, against a bar of 0.35 and 1.76 for predicting no change", "least_change_taken_as_resolved": "0.95 eV"}, "conduction offset": {"bar": "missed, with a mean error in a change of 0.70 eV, against a bar of 0.35 and 1.42 for predicting no change", "least_change_taken_as_resolved": "0.95 eV"}}}, "known_limit": "Our DFT code often warns that a k-mesh, which is shifted off Γ, lacks the crystal's symmetry. For 107 bulk crystals with that warning, the HSE06 gaps were within 0.1 eV of VASP's. Its effect on the slabs is untested.", "warnings": ["Nothing tests how far the two crystals would react in time, or whether this interface could be grown. Other faces, endings or oxygen contents can give very different values."], "caution": "Some of these results are doubtful; see the notes after them.", "substrate": {"formula": "BaTiO3", "space_group": "Amm2", "lattice_lengths_A": [3.972, 5.668, 5.683], "face": "(010)", "cells_in_the_ending": 1, "outer_planes_before_relaxing": "O, BaTiO at 1.4 Å, O₂ at 2.8 Å (the cut goes through a plane of O₂, and leaves it partly filled, with O)", "on_the_relaxed_bare_face": "each element's outermost atom lies at a depth of 0.0 Å for O, 1.1 Å for Ba and 1.2 Å for Ti", "hse06_gap_eV": 3.52, "r2scan_rvv10_gap_without_spin_orbit_coupling_eV": 2.44, "spin_orbit_coupling_included": true, "bare_ionisation_energy_eV": 6.99, "bare_electron_affinity_eV": 3.48}, "film": {"formula": "CdS", "space_group": "F-43m", "lattice_lengths_A": [5.862, 5.862, 5.862], "face": "(110)", "cells_in_the_ending": 1, "outer_planes_before_relaxing": "CdS, CdS at 2.1 Å", "on_the_relaxed_bare_face": "each element's outermost atom lies at a depth of 0.0 Å for S and 0.7 Å for Cd", "note": "The lattice lengths are the unstrained crystal's, and the bare levels the strained film's.", "hse06_gap_eV": 2.11, "r2scan_rvv10_gap_without_spin_orbit_coupling_eV": 1.5, "spin_orbit_coupling_included": true, "bare_ionisation_energy_eV": 6.67, "bare_electron_affinity_eV": 4.56}, "fit": "1 cell of CdS(110) on 1 of BaTiO₃(010), with [1-10] along [100], in 22.6 Å² and 57 atoms; the film is strained by −3.0% and −4.2% in the plane and +3.9% along its normal", "values": {"valence_offset_eV": 1.35, "conduction_offset_eV": -0.06, "work_of_separation_J_per_m2": 1.17, "shortest_distance_across_A": 2.55, "interface_dipole_eV": 1.03, "alignment": "between types I and II, as the two conduction edges are nearly level"}, "standard_errors": {}, "definitions": {"valence_offset_eV": "The film's valence edge less the substrate's.", "conduction_offset_eV": "The film's conduction edge less the substrate's.", "work_of_separation_J_per_m2": "The energy to part the interface into two relaxed slabs, with the film still strained.", "shortest_distance_across_A": "The shortest distance between an atom of the substrate and one of the film.", "interface_dipole_eV": "How far joining raises the film's levels against the substrate's, from where a common vacuum level puts them."}, "search": ["the learned potential PET-MAD, with D3's dispersion, relaxed 32 placings, and has a work of separation of 1.19 J/m² for this one", "BaTiO₃ ends, before relaxing and in one cell of its face, in O, BaTiO at 1.4 Å, O₂ at 2.8 Å (the cut goes through a plane of O₂, and leaves it partly filled, with O)", "CdS ends, before relaxing and in one cell of its face, in CdS, CdS at 2.1 Å"], "other_endings": [], "bonding": "shortest distance across 2.55 Å (Cd–O, the film's atom first); contacts within 1.17 times their covalent radii and 0.7 Å of both atoms' shortest: S–Ti 4.4 per nm² at 2.91 Å, S–Ba 8.9 per nm² at 3.24–3.28 Å", "structure": {"cell_A": [[3.972, 0.0, 0.0], [0.0, 5.683, 0.0], [0.0, 0.0, 56.0]], "symbols": "O Ba Ti O O O Ba Ti O O O Ba Ti O O O Ba Ti O O O Ba Ti O O O Ba Ti O O O Ba Ti O O Cd S Cd S Cd S Cd S Cd S Cd S Cd S Cd S Cd S Cd S Cd S", "substrate_atoms": 35, "positions_from_the_learned_potential_A": [[1.98, 1.42, 6.86], [0.0, 0.01, 7.92], [2.0, 2.63, 8.1], [3.97, 3.01, 8.02], [1.99, 1.51, 9.52], [1.98, 4.43, 9.4], [0.0, 2.85, 10.9], [1.99, 5.6, 10.85], [3.97, 0.06, 10.85], [1.99, 4.35, 12.26], [1.99, 1.51, 12.31], [0.0, 0.01, 13.71], [1.99, 2.78, 13.71], [0.0, 2.92, 13.71], [1.99, 1.51, 15.1], [1.99, 4.35, 15.15], [0.0, 2.85, 16.54], [1.99, 5.62, 16.54], [0.0, 0.08, 16.54], [1.99, 4.35, 17.93], [1.99, 1.51, 17.98], [0.0, 0.01, 19.37], [1.99, 2.78, 19.37], [0.0, 2.92, 19.37], [1.99, 1.53, 20.75], [1.99, 4.35, 20.85], [3.96, 2.85, 22.18], [1.93, 5.61, 22.24], [0.03, 0.08, 22.23], [2.0, 4.42, 23.67], [1.99, 1.53, 23.58], [3.96, 5.68, 25.18], [1.97, 2.7, 24.98], [0.02, 2.96, 25.02], [2.02, 1.52, 26.29], [3.96, 3.13, 48.45], [1.97, 4.38, 49.14], [1.97, 5.54, 46.93], [3.96, 1.39, 46.72], [3.96, 2.75, 44.6], [1.97, 4.28, 44.7], [1.97, 5.54, 42.51], [3.96, 1.39, 42.51], [3.96, 2.7, 40.35], [1.97, 4.23, 40.35], [1.97, 5.54, 38.2], [3.96, 1.39, 38.2], [3.96, 2.7, 36.05], [1.97, 4.23, 36.05], [1.97, 5.54, 33.89], [3.96, 1.39, 33.89], [3.96, 2.72, 31.77], [1.97, 4.25, 31.73], [1.97, 5.54, 29.56], [3.96, 1.37, 29.65], [3.93, 2.75, 27.6], [1.94, 4.32, 27.39]], "relaxed_positions_A": [[1.98, 1.42, 6.86], [0.0, 0.01, 7.92], [2.0, 2.63, 8.1], [3.97, 3.01, 8.02], [1.99, 1.51, 9.52], [1.98, 4.43, 9.4], [0.0, 2.85, 10.9], [1.99, 5.6, 10.85], [3.97, 0.06, 10.85], [1.99, 4.35, 12.26], [1.99, 1.51, 12.31], [0.0, 0.01, 13.71], [1.99, 2.78, 13.71], [0.0, 2.92, 13.71], [1.99, 1.51, 15.1], [1.99, 4.35, 15.15], [0.0, 2.85, 16.54], [1.99, 5.62, 16.54], [0.0, 0.08, 16.54], [1.99, 4.35, 17.93], [1.99, 1.51, 17.98], [0.0, 0.01, 19.37], [1.99, 2.78, 19.37], [0.0, 2.92, 19.37], [1.99, 1.52, 20.75], [1.99, 4.35, 20.84], [3.96, 2.86, 22.18], [1.93, 5.62, 22.24], [0.03, 0.07, 22.23], [2.0, 4.42, 23.68], [1.99, 1.53, 23.57], [3.96, 5.69, 25.17], [1.97, 2.71, 24.96], [0.01, 2.95, 25.02], [2.02, 1.54, 26.29], [3.96, 3.14, 48.45], [1.97, 4.38, 49.14], [1.97, 5.55, 46.93], [3.96, 1.39, 46.72], [3.96, 2.75, 44.6], [1.97, 4.28, 44.7], [1.97, 5.54, 42.51], [3.96, 1.39, 42.51], [3.96, 2.7, 40.35], [1.97, 4.24, 40.35], [1.97, 5.54, 38.2], [3.96, 1.39, 38.2], [3.96, 2.7, 36.05], [1.97, 4.24, 36.04], [1.97, 5.54, 33.89], [3.96, 1.39, 33.89], [3.96, 2.73, 31.76], [1.97, 4.25, 31.73], [1.97, 5.55, 29.56], [3.96, 1.38, 29.64], [3.93, 2.74, 27.57], [1.95, 4.34, 27.38]], "largest_force_eV_per_A": 0.077}, "notes_on_the_results": {"warnings": ["BaTiO₃'s bare levels, and so the dipole, are those of its partly filled plane, and may be far from a real surface's. So may the line-up, where the crystals hardly bond."]}, "run_times": ["structure search with the learned potential PET-MAD and D3 (57 atoms): 187 s on 16 vCPUs (AMD EPYC).", "r²SCAN+rVV10 potentials and edges of a bulk crystal in our DFT code, 2 runs (2 to 5 atoms): 13 to 17 s each on 16 vCPUs (Intel Xeon).", "HSE06 band edges of a bulk crystal in our DFT code, 2 runs (2 to 5 atoms): 7 to 19 s each on 16 vCPUs (Intel Xeon).", "r²SCAN+rVV10 relaxation of a slab in our DFT code, 3 runs (22 to 57 atoms): 28 to 217 s each on 16 vCPUs (AMD EPYC, Intel Xeon).", "r²SCAN+rVV10 single point of a slab in our DFT code, 3 runs (22 to 57 atoms): 16 to 62 s each on 16 vCPUs (AMD EPYC)."]}